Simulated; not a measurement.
{"formula": "YTaO2(TeO3)2", "space_group": "Cmce", "property": "band gap", "method": {"name": "HSE06, without phonons or spin–orbit coupling, but for the values that name the coupling", "program": "dft"}, "notes": ["HSE06's band edges were sought on its k-mesh, at points where the ground state's bands lie at or near their edges, and where its own levels pointed to a narrower gap. So a place that symmetry doesn't fix is usually taken from those bands, and is only rough.", "The change that spin–orbit coupling makes to the gap is from HSE06 made self-consistent with it.", "Coordinates of k are in the reciprocal axes of the conventional cell."], "values": {"band_gap_eV": 4.27, "gap_type": "indirect", "valence_top_at": "Γ", "conduction_bottom_at": "near k = (0.73, 0, 0)", "least_direct_gap_eV": 4.33, "least_direct_gap_at": "Γ", "band_gap_with_spin_orbit_eV": 4.21, "least_direct_gap_with_spin_orbit_eV": 4.29}, "structure": {"cell": {"a": 7.633, "b": 7.928, "c": 21.982}, "sites": [["Y", "8d", 0.2474, 0, 0], ["Ta", "8e", 0.25, 0.0085, 0.25], ["Te", "8f", 0, 0.1781, 0.131], ["Te", "8f", 0, 0.1912, 0.3935], ["O", "8e", 0.25, 0.275, 0.25], ["O", "8f", 0, 0.0185, 0.5645], ["O", "8f", 0, 0.0245, 0.2708], ["O", "8f", 0, 0.0706, 0.0558], ["O", "16g", 0.1852, 0.0375, 0.1607], ["O", "16g", 0.1898, 0.2433, 0.9431]], "relaxed_in": "r²SCAN", "starting_structure": "a guess, made by putting other elements into another crystal's structure, and relaxing or resizing it with learned potentials"}, "ground_state": {"method": "r²SCAN", "program": "dft", "energy_above_hull_meV_per_atom": 0, "band_gap_eV": 3.24, "band_gap_with_spin_orbit_eV": 3.18, "magnetic_order": "none"}, "notes_on_the_results": {"on_the_method": {"known_error": "In our tests on 35 oxides of early transition metals to which it gave over 4 eV, HSE06's gap was always wider than the measured one, mostly an edge of absorption, by 1.0 eV on average."}}, "run_times": {"this_property": ["HSE06 single point with band energies (48 atoms, 15 k-points, bands at 6 k-points): 38 s on 32 vCPUs (AMD EPYC).", "HSE06 single point with band energies (48 atoms, 9 k-points, bands at 1 k-point): 32 s on 16 vCPUs (AMD EPYC).", "HSE06+SOC single point with band energies (48 atoms, 9 k-points, bands at 1 k-point): 1.7 min on 32 vCPUs (AMD EPYC).", "Together these used 84 vCPU-minutes."]}}